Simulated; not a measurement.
{"reaction": "IrF6 + CH3C(O)OH → Ir(CH3C(O)O)F5 + HF", "what": "Protolysis in the gas: the CH3C(O)O of CH3C(O)OH takes the place of F on Ir, and that leaves with its H.", "abbreviations": {"CH3C(O)O": "acetate"}, "about": "One reaction of two uncharged molecules in the gas. The first is a precursor for atomic layer or chemical vapour deposition, a fragment of one or the product of its earlier exchanges, and the other a co-reactant, etchant, by-product or radical that it may meet. Such reactions run where doses overlap, and are only analogues of those on a surface. The reaction was listed by rule, so the same pair may react faster in another way, and its molecules may never have been made. Each is taken as a monomer, though some, such as BH3 and many of Al's, dimerise. Formulas show which atoms are joined, and no multiple bonds.", "method": {"program": "PySCF 2.15.1, in Gaussian basis sets with density fitting. Elements beyond Kr have scalar-relativistic core potentials, and lighter ones no relativity.", "search": "The learned potential OrbMol-v2 searched each molecule's shapes, conformers and spins. It sought the path from random guesses with the bonds half made, and by drawing the free molecules together, and followed each saddle down on both sides. Isomers of one complex are taken to interconvert freely.", "structures": "The lowest few forms of each molecule and the lowest path's saddles were relaxed in ωB97X-D3(BJ), in def2-TZVP with def2-SVP on C and H. So were that path's intermediates, and the reactants' complex and the deepest one where the potential binds them by over 34 kJ/mol, in one whole spin. That functional also gave the harmonic vibrations (by finite differences), the dipoles, the Mayer bond orders and the Hirshfeld charges, whose free atoms are spherical, spin-restricted Hartree–Fock ones.", "energies": "Single points on those structures in def2-TZVPD, with no counterpoise correction. ωB97M-V is the main method, and each molecule has the spin that is lowest in it. Open shells are unrestricted, and so is a singlet saddle, pair's complex or molecule with a partly filled d shell, where ωB97X-D3(BJ) finds that lower. Those states were tested for stability only in that functional, from which the others start. The d⁰ molecules of Cr, Ru and Os were tested too, unless a doubt says otherwise, but are taken as open shells only where all four functionals prefer that by 8 kJ/mol or more, since exact exchange favours it. Other singlet molecules are restricted and untested. r²SCAN has no exact exchange, and usually puts barriers too low. Spin–orbit coupling is left out, but for the levels of free O, OH and halogen atoms, which are from separate first-order PBE0 runs in our DFT code.", "thermal_terms": "Ideal gases at 1 bar, of rigid rotors with unscaled harmonic vibrations, each in one conformer. The entropy of modes under about 100 cm⁻¹ is damped by Grimme's formula. All the methods share these terms.", "rates": "Transition-state theory from the free reactants over each saddle, with Eckart's tunnelling. That is in series with their meeting, as hard spheres 5 Å across, and with the products' parting, by detailed balance with such a meeting (or for a single product, with its falling apart at kT/h). They're forward rates, in the limit of high pressure, with any complex in a steady state. An error of 10 kJ/mol changes one eightfold at 300 °C. The shared entropies' error can be tenfold too, and isn't in the spread."}, "known_errors": ["Against measurements on small molecules, ωB97M-V missed three of our five marks. Its reaction enthalpies are off by 7 kJ/mol on average (8%) in 27 cases with no transition metal, which passed, and by 20 (24%) in 14 with one, which missed. Its 16 rates of abstraction are off threefold on average, which passed. Its 12 other rates are off twentyfold, and their changes between like cases by 106%, which missed. The worst are its only two of transition metals: Ti(NMe2)4 with NH3 is ten million times too slow, for no known reason, and Fe(CO)4 with H2, which changes spin, 20,000 times too fast. Its 20 activation energies are off by 7 kJ/mol (42%), which missed. In that order CCSD(T), which lacks that Ti case, is off by 6%, 16%, elevenfold, eightfold and 21%. Four more cases have no calculated rate. Nearly all the rates are of silanes and germanes, and none is of Mo, W, Ru, Rh or Ir, nor of an exchange between centres, a silylation, an addition to an oxo or a transfer of O.", "In 47 random cases with a rate, most of them small, a separate search from other random starts gave one over ten times higher in 1 (2%), by 300,000 times, and over ten times lower in 2.", "DFT refines only the potential's lowest saddle for a stage, unless that fails. "], "molecules": {"IrF6": {"spin": "quartet", "reacting_bonds": ["Ir–F 1.83 Å, order 0.96"], "charges_e": ["Ir +0.87"], "dipole_D": 0.0, "symmetry_number": 24}, "CH3C(O)OH": {"spin": "singlet", "reacting_bonds": ["H–O 0.97 Å, order 0.95"], "dipole_D": 1.77, "symmetry_number": 1}, "Ir(CH3C(O)O)F5": {"spin": "quartet", "other_spins_over_it_kJ_mol": {"doublet, as one determinant that mixes spins (⟨S²⟩ is 1.76 in ωB97M-V), so the pure spin's gap can be far from this": {"ωB97M-V": 36.0, "PW6B95-D3(BJ)": 22.6, "PBE0-D3(BJ)": 21.1, "r²SCAN-D4": 17.1}}, "reacting_bonds": ["Ir–O 2.02 Å, order 0.55; summed over that group's 2 donor atoms, 0.60"], "charges_e": ["Ir +0.70"], "dipole_D": 8.1, "symmetry_number": 1}, "HF": {"spin": "singlet", "reacting_bonds": ["H–F 0.93 Å, order 0.97"], "dipole_D": 1.9, "symmetry_number": 1}}, "reaction_enthalpy_at_298_K_kJ_mol": {"ωB97M-V": 13.0, "PW6B95-D3(BJ)": 15.0, "PBE0-D3(BJ)": 23.3, "r²SCAN-D4": 30.0, "range": "17.0 kJ/mol, 84% of their mean size", "signs": "agree"}, "of_which_zero_point_kJ_mol": -12.3, "reaction_entropy_at_298_K_J_mol_K": -3.9, "ωB97M-V_reaction_free_energy_at_1_bar_kJ_mol": {"100 °C": 14.8, "200 °C": 15.4, "300 °C": 15.9, "400 °C": 16.2}, "paths": [{"whole_spin": "quartet", "tries": 176, "path": "The lowest found. A lower one may exist.", "stages": [{"saddle_between": "the reactants' complex and the products' complex, by descents on the potential, whose saddle is like this one", "imaginary_mode_cm-1": "152i", "enthalpy_over_the_free_reactants_at_298_K_kJ_mol": {"ωB97M-V": 102.8, "PW6B95-D3(BJ)": 117.1, "PBE0-D3(BJ)": 132.5, "r²SCAN-D4": 155.0, "range": "52.2 kJ/mol, 41% of their mean size", "signs": "agree"}, "of_which_zero_point_kJ_mol": -10.7, "entropy_at_298_K_J_mol_K": -128.4, "parting": ["Ir–F 2.57 Å, order 0.18", "H–O 1.70 Å, order 0.06"], "forming": ["Ir–O 2.60 Å, order 0.11", "H–F 0.95 Å, order 0.90"], "charge_on_the_first_reactants_atoms_e": -0.37, "spin_on_them": 1.99, "structure_Å": "Ir 0.00 0.00 0.00; F 1.12 -1.13 0.96; F 1.48 0.82 -0.80; F -0.28 -2.40 -0.88; F 0.08 1.22 1.36; F -1.47 -0.79 0.79; F -1.13 1.18 -0.95; C 0.44 1.54 -3.52; H 1.41 1.71 -3.03; H 0.45 1.92 -4.55; H -0.35 2.01 -2.92; C 0.19 0.06 -3.50; O 0.11 -0.45 -4.69; O 0.06 -0.67 -2.52; H -0.20 -2.19 -1.80"}], "lowest_complexes_found": [{"what": "the products' complex", "enthalpy_over_the_free_reactants_at_298_K_kJ_mol": {"ωB97M-V": -20.8, "PW6B95-D3(BJ)": -5.3, "PBE0-D3(BJ)": 4.4, "r²SCAN-D4": 17.5, "range": "38.3 kJ/mol, 319% of their mean size", "signs": "differ"}, "entropy_at_298_K_J_mol_K": -123.6, "parting": ["Ir–F 3.75 Å, order 0.00", "H–O 2.82 Å, order 0.00"], "forming": ["Ir–O 2.05 Å, order 0.49", "H–F 0.95 Å, order 0.89"], "charge_on_the_first_reactants_atoms_e": -0.48, "spin_on_them": 2.01}, {"what": "the reactants' complex", "enthalpy_over_the_free_reactants_at_298_K_kJ_mol": {"ωB97M-V": -5.0, "PW6B95-D3(BJ)": 11.7, "PBE0-D3(BJ)": 17.2, "r²SCAN-D4": 22.5, "range": "27.5 kJ/mol, 195% of their mean size", "signs": "differ"}, "entropy_at_298_K_J_mol_K": -133.1, "parting": ["Ir–F 2.01 Å, order 0.46", "H–O 1.15 Å, order 0.58"], "forming": ["Ir–O 3.72 Å, order 0.00", "H–F 1.20 Å, order 0.43"], "charge_on_the_first_reactants_atoms_e": -0.52, "spin_on_them": 2.0}]}], "rates": {"°C": [100, 200, 300, 400], "log10_rate_constant_cm3_per_molecule_and_s": {"ωB97M-V": [-27.6, -24.4, -22.3, -20.8], "PW6B95-D3(BJ)": [-29.6, -26.0, -23.6, -21.9], "PBE0-D3(BJ)": [-31.8, -27.7, -25.0, -23.1], "r²SCAN-D4": [-34.9, -30.2, -27.1, -24.9], "range": [7.3, 5.8, 4.8, 4.1]}, "ωB97M-V_log10_chance_per_collision": [-18.1, -15.0, -12.9, -11.5], "ωB97M-V_limited_at_300_°C_by": "a saddle", "ωB97M-V_tunnelling_factor_at_the_highest_saddle": [1.0, 1.0, 1.0, 1.0]}, "doubts": ["An open 5d shell has strong spin–orbit coupling, which is left out, and can move these energies by tens of kJ/mol."], "run_times": ["search over shapes, conformers and spins, with the learned potential OrbMol-v2, 4 runs (2 to 13 atoms): 12 to 78 s each on 4 vCPUs (AMD EPYC, Intel Xeon).", "ωB97X-D3(BJ) relaxations and vibrations, and single points in four functionals, in PySCF, 2 runs (7 to 13 atoms): 3,245 to 9,327 s each on 16 vCPUs (AMD EPYC).", "ωB97X-D3(BJ) relaxations and vibrations, and single points in four functionals, in PySCF, 2 runs (2 to 8 atoms): 10 to 142 s each on 4 vCPUs (AMD EPYC).", "search for a reaction's path, with the learned potential OrbMol-v2, 2 runs (15 atoms): 502 to 537 s each on 16 vCPUs (AMD EPYC).", "ωB97X-D3(BJ) saddle search and vibrations, and single points in four functionals, in PySCF (15 atoms): 4,527 s on 16 vCPUs (Intel Xeon).", "ωB97X-D3(BJ) relaxation of a complex, its vibrations, and single points in four functionals, in PySCF, 2 runs (15 atoms): 5,151 to 6,673 s each on 16 vCPUs (AMD EPYC, Intel Xeon)."]}